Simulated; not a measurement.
{"title": "Electromigration through the bulk of Pt2Si: activation energies and diffusion coefficients", "crystal": {"formula": "Pt2Si", "structure": "space group I4/mmm", "space group": "I4/mmm (139)", "r²SCAN conventional cell's edges in Å, and its angles": [3.944, 3.944, 5.959, 90.0, 90.0, 90.0]}, "method": "Plane-wave PAW DFT in our DFT code, in a periodic cell of 96 sites, at the perfect crystal's lattice at 0 K, with no spin–orbit coupling or zero-point energy. The learned potential PET-MAD proposed the starting structures, and gives none of the values. Structures and vibrations are r²SCAN's, without spin, with 0.25 eV of Gaussian smearing and k-points about 0.20 Å⁻¹ apart. Energies are single points on an interpolated mesh that is three times as fine, extrapolated from 0.15 eV of smearing to none, each with a search for lower electronic and magnetic states at 0.40 Å⁻¹. PBEsol and RPBE take those structures, scaled to their own volumes of the crystal. The smooth cutoff's middle is 570 eV in r²SCAN and 360 eV in the others. Each energy is corrected to zero pressure, by r²SCAN's stress and bulk modulus. Saddles are from climbing-image elastic bands, and each carrier counts only the lowest routes that were found.", "lab_check": "This method missed its lab check. The main method differed from the measured values of 12 energies of vacancies' formation and migration by 12% on average; 5 elements' activation energies of self-diffusion by 3% on average; 5 elements' diffusion coefficients at high temperatures by a factor of 6.9 on average (all too low); 7 tracers' activation energies in compounds by 27% on average (5 too high); and 4 tracers' diffusion coefficients in compounds by a factor of 110 on average (all too low). Those are in Al, Co, Cu, Mo, MoSi2, Ni2Si, Ni3Al, NiAl, TiAl and W, and we found no firm value for Ru, Rh or Ir. Only the compounds' tracers were outside our limits. Compounds were taken as exactly stoichiometric, though a slight excess of one element can move their energies by more than these misses.", "our_tests": "In r²SCAN, in five or six crystals of high symmetry, cells of over twice the size moved 24 single defects' formation energies by 2% on average (0.13 eV at most), and 10 vacancies' barriers by 2% (0.08 eV). One of those cells' 9 searches for an interstitial missed its lowest form, by 0.2 eV. Denser k-points moved such energies by under 1% on average, and prefactors by up to threefold. A second search, on another potential, repeated 20 of 20 defects' barriers, and VASP's single points differed on 13 by under 1% on average (0.04 eV at most). A search can still miss a lower form or route. ", "about": "A current moves atoms by biasing their diffusion, and this gives that diffusion through the bulk, from the listed carriers alone. Their walks' count of parallel paths can be threefold off. A narrow line's surfaces and boundaries are usually faster. An activation energy is the slope of an Arrhenius plot at 300 °C, and includes the carrier's formation. An element's D is its drift speed under a unit force on its atoms, times kT. It counts only net transport. Cycles that swap like atoms add nothing to it, so a tracer can diffuse many times faster, with a lower activation energy. The faster element's drift first changes the composition, while a void needs whole formula units to leave, whose D is that with the composition kept. The divacancy has one vacancy of each element, and an antisite's vacancy is on the sites that the antisite has joined. Defects are dilute and in equilibrium, which a real film may be far from at 400 °C or less. All methods take their entropies from r²SCAN's classical harmonic vibrations, with any under 1.0 THz raised to that, and with an even thermal expansion to first order. Electrons' and spins' entropies are left out. A compound's formation energies are effective ones: the slope of the Arrhenius plot of a defect's number at 300 °C, at a fixed composition, which is about zero for the defect that holds an excess. An excess of either element is held in solution, though a real crystal may shed it as another phase. The temperatures stand for a working chip, an accelerated test and the hottest step in making its wiring, at zero pressure. The current's force isn't calculated here.", "by composition": {"stoichiometric": {"in the basal plane": {"each carrier's activation energy at its limiting saddle, eV": {"Pt vacancy": {"r²SCAN": 2.43, "PBEsol": 2.59, "RPBE": 2.15}, "Si vacancy": {"r²SCAN": 4.21, "PBEsol": 4.38, "RPBE": 3.75}, "Pt antisite with a vacancy": {"r²SCAN": 6.63, "PBEsol": 6.66, "RPBE": 5.91}, "Si antisite with a vacancy": {"r²SCAN": 4.39, "PBEsol": 4.53, "RPBE": 3.95}, "divacancy": {"r²SCAN": 3.34, "PBEsol": 3.52, "RPBE": 3.01}, "Pt interstitial": {"r²SCAN": 3.88, "PBEsol": 3.53, "RPBE": 3.37}, "Si interstitial": {"r²SCAN": 4.28, "PBEsol": 4.0, "RPBE": 3.82}}, "Pt": {"set mainly, in r²SCAN at 300 °C, by the": "Pt vacancy", "activation energy, eV": {"r²SCAN": 2.43, "PBEsol": 2.59, "RPBE": 2.15, "spread": "0.44 eV, or 19% of their mean size"}, "r²SCAN prefactor, cm²/s": 0.01, "r²SCAN activation volume, in atoms' volumes": 0.76, "log10 of D, in cm²/s": {"100 °C": {"r²SCAN": -34.8, "PBEsol": -37.0, "RPBE": -31.0, "spread": 6.0}, "300 °C": {"r²SCAN": -23.4, "PBEsol": -24.8, "RPBE": -20.9, "spread": 3.9}, "400 °C": {"r²SCAN": -20.2, "PBEsol": -21.4, "RPBE": -18.0, "spread": 3.4}}}, "Si": {"set mainly, in r²SCAN at 300 °C, by the": "divacancy", "activation energy, eV": {"r²SCAN": 3.34, "PBEsol": 3.53, "RPBE": 3.01, "spread": "0.51 eV, or 16% of their mean size"}, "r²SCAN prefactor, cm²/s": 0.01, "r²SCAN activation volume, in atoms' volumes": 0.96, "log10 of D, in cm²/s": {"100 °C": {"r²SCAN": -47.0, "PBEsol": -49.5, "RPBE": -42.6, "spread": 6.9}, "300 °C": {"r²SCAN": -31.3, "PBEsol": -32.9, "RPBE": -28.4, "spread": 4.5}, "400 °C": {"r²SCAN": -27.0, "PBEsol": -28.3, "RPBE": -24.5, "spread": 3.8}}}, "whole formula units": {"set mainly, in r²SCAN at 300 °C, by the": "divacancy", "activation energy, eV": {"r²SCAN": 3.34, "PBEsol": 3.53, "RPBE": 3.01, "spread": "0.51 eV, or 16% of their mean size"}, "r²SCAN prefactor, cm²/s": 0.03, "r²SCAN activation volume, in atoms' volumes": 0.96, "log10 of D, in cm²/s": {"100 °C": {"r²SCAN": -46.6, "PBEsol": -49.0, "RPBE": -42.1, "spread": 6.9}, "300 °C": {"r²SCAN": -30.8, "PBEsol": -32.4, "RPBE": -28.0, "spread": 4.4}, "400 °C": {"r²SCAN": -26.5, "PBEsol": -27.8, "RPBE": -24.0, "spread": 3.8}}}}, "along c": {"each carrier's activation energy at its limiting saddle, eV": {"Pt vacancy": {"r²SCAN": 2.99, "PBEsol": 3.13, "RPBE": 2.62}, "Si vacancy": {"r²SCAN": 5.11, "PBEsol": 5.21, "RPBE": 4.55}, "Pt antisite with a vacancy": {"r²SCAN": 6.86, "PBEsol": 6.95, "RPBE": 6.12}, "Si antisite with a vacancy": {"r²SCAN": 4.75, "PBEsol": 4.85, "RPBE": 4.28}, "divacancy": {"r²SCAN": 3.71, "PBEsol": 3.84, "RPBE": 3.34}, "Pt interstitial": {"r²SCAN": 3.88, "PBEsol": 3.53, "RPBE": 3.37}, "Si interstitial": {"r²SCAN": 4.61, "PBEsol": 4.3, "RPBE": 4.11}}, "Pt": {"set mainly, in r²SCAN at 300 °C, by the": "Pt vacancy", "activation energy, eV": {"r²SCAN": 2.99, "PBEsol": 3.27, "RPBE": 2.62, "spread": "0.65 eV, or 22% of their mean size"}, "r²SCAN prefactor, cm²/s": 0.07, "r²SCAN activation volume, in atoms' volumes": 0.84, "log10 of D, in cm²/s": {"100 °C": {"r²SCAN": -41.5, "PBEsol": -43.5, "RPBE": -36.6, "spread": 6.9}, "300 °C": {"r²SCAN": -27.4, "PBEsol": -28.5, "RPBE": -24.2, "spread": 4.3}, "400 °C": {"r²SCAN": -23.5, "PBEsol": -24.2, "RPBE": -20.8, "spread": 3.4}}}, "Si": {"set mainly, in r²SCAN at 300 °C, by the": "divacancy", "activation energy, eV": {"r²SCAN": 3.71, "PBEsol": 3.84, "RPBE": 3.34, "spread": "0.50 eV, or 14% of their mean size"}, "r²SCAN prefactor, cm²/s": 0.2, "r²SCAN activation volume, in atoms' volumes": 0.84, "log10 of D, in cm²/s": {"100 °C": {"r²SCAN": -50.8, "PBEsol": -52.5, "RPBE": -45.8, "spread": 6.7}, "300 °C": {"r²SCAN": -33.3, "PBEsol": -34.4, "RPBE": -30.1, "spread": 4.3}, "400 °C": {"r²SCAN": -28.4, "PBEsol": -29.4, "RPBE": -25.7, "spread": 3.7}}}, "whole formula units": {"set mainly, in r²SCAN at 300 °C, by the": "divacancy", "activation energy, eV": {"r²SCAN": 3.71, "PBEsol": 3.84, "RPBE": 3.34, "spread": "0.50 eV, or 14% of their mean size"}, "r²SCAN prefactor, cm²/s": 0.6, "r²SCAN activation volume, in atoms' volumes": 0.84, "log10 of D, in cm²/s": {"100 °C": {"r²SCAN": -50.3, "PBEsol": -52.1, "RPBE": -45.3, "spread": 6.8}, "300 °C": {"r²SCAN": -32.8, "PBEsol": -34.0, "RPBE": -29.6, "spread": 4.4}, "400 °C": {"r²SCAN": -28.0, "PBEsol": -28.9, "RPBE": -25.2, "spread": 3.7}}}}}, "0.2 at.% more Pt": {"in the basal plane": {"each carrier's activation energy at its limiting saddle, eV": {"Pt vacancy": {"r²SCAN": 3.02, "PBEsol": 3.24, "RPBE": 2.67}, "Si vacancy": {"r²SCAN": 3.05, "PBEsol": 3.09, "RPBE": 2.71}, "Pt antisite with a vacancy": {"r²SCAN": 3.72, "PBEsol": 3.42, "RPBE": 3.3}, "Si antisite with a vacancy": {"r²SCAN": 6.72, "PBEsol": 7.12, "RPBE": 6.04}, "divacancy": {"r²SCAN": 2.75, "PBEsol": 2.87, "RPBE": 2.49}, "Pt interstitial": {"r²SCAN": 3.3, "PBEsol": 2.89, "RPBE": 2.85}, "Si interstitial": {"r²SCAN": 5.45, "PBEsol": 5.29, "RPBE": 4.87}}, "Pt": {"set mainly, in r²SCAN at 300 °C, by the": "divacancy", "shares in that control, as d ln D / d ln(the carrier's rate)": {"Pt vacancy": 0.45, "divacancy": 0.48}, "activation energy, eV": {"r²SCAN": 2.91, "PBEsol": 2.88, "RPBE": 2.75, "spread": "0.16 eV, or 6% of their mean size"}, "r²SCAN prefactor, cm²/s": 0.03, "r²SCAN activation volume, in atoms' volumes": 0.79, "log10 of D, in cm²/s": {"100 °C": {"r²SCAN": -40.4, "PBEsol": -38.2, "RPBE": -36.6, "spread": 3.8}, "300 °C": {"r²SCAN": -27.2, "PBEsol": -24.6, "RPBE": -24.1, "spread": 3.1}, "400 °C": {"r²SCAN": -23.3, "PBEsol": -20.9, "RPBE": -20.4, "spread": 2.9}}}, "Si": {"set mainly, in r²SCAN at 300 °C, by the": "divacancy", "activation energy, eV": {"r²SCAN": 2.76, "PBEsol": 2.88, "RPBE": 2.5, "spread": "0.38 eV, or 14% of their mean size"}, "r²SCAN prefactor, cm²/s": 0.001, "r²SCAN activation volume, in atoms' volumes": 0.69, "log10 of D, in cm²/s": {"100 °C": {"r²SCAN": -40.1, "PBEsol": -41.7, "RPBE": -36.5, "spread": 5.2}, "300 °C": {"r²SCAN": -27.2, "PBEsol": -28.2, "RPBE": -24.8, "spread": 3.4}, "400 °C": {"r²SCAN": -23.6, "PBEsol": -24.4, "RPBE": -21.5, "spread": 2.9}}}, "whole formula units": {"set mainly, in r²SCAN at 300 °C, by the": "divacancy", "shares in that control, as d ln D / d ln(the carrier's rate)": {"Pt vacancy": 0.41, "divacancy": 0.52}, "activation energy, eV": {"r²SCAN": 2.9, "PBEsol": 2.88, "RPBE": 2.52, "spread": "0.37 eV, or 14% of their mean size"}, "r²SCAN prefactor, cm²/s": 0.03, "r²SCAN activation volume, in atoms' volumes": 0.78, "log10 of D, in cm²/s": {"100 °C": {"r²SCAN": -41.0, "PBEsol": -41.2, "RPBE": -36.4, "spread": 4.8}, "300 °C": {"r²SCAN": -27.0, "PBEsol": -27.7, "RPBE": -24.4, "spread": 3.3}, "400 °C": {"r²SCAN": -23.2, "PBEsol": -23.9, "RPBE": -21.1, "spread": 2.8}}}}, "along c": {"each carrier's activation energy at its limiting saddle, eV": {"Pt vacancy": {"r²SCAN": 3.57, "PBEsol": 3.78, "RPBE": 3.14}, "Si vacancy": {"r²SCAN": 3.95, "PBEsol": 3.91, "RPBE": 3.51}, "Pt antisite with a vacancy": {"r²SCAN": 3.95, "PBEsol": 3.72, "RPBE": 3.5}, "Si antisite with a vacancy": {"r²SCAN": 7.08, "PBEsol": 7.43, "RPBE": 6.37}, "divacancy": {"r²SCAN": 3.13, "PBEsol": 3.19, "RPBE": 2.82}, "Pt interstitial": {"r²SCAN": 3.3, "PBEsol": 2.89, "RPBE": 2.85}, "Si interstitial": {"r²SCAN": 5.77, "PBEsol": 5.59, "RPBE": 5.16}}, "Pt": {"set mainly, in r²SCAN at 300 °C, by the": "Pt interstitial", "activation energy, eV": {"r²SCAN": 3.29, "PBEsol": 2.88, "RPBE": 2.85, "spread": "0.44 eV, or 15% of their mean size"}, "r²SCAN prefactor, cm²/s": 10.0, "r²SCAN activation volume, in atoms' volumes": 0.08, "log10 of D, in cm²/s": {"100 °C": {"r²SCAN": -43.4, "PBEsol": -37.9, "RPBE": -37.4, "spread": 6.0}, "300 °C": {"r²SCAN": -27.9, "PBEsol": -24.3, "RPBE": -24.0, "spread": 3.9}, "400 °C": {"r²SCAN": -23.6, "PBEsol": -20.5, "RPBE": -20.2, "spread": 3.4}}}, "Si": {"set mainly, in r²SCAN at 300 °C, by the": "divacancy", "activation energy, eV": {"r²SCAN": 3.12, "PBEsol": 3.19, "RPBE": 2.82, "spread": "0.37 eV, or 12% of their mean size"}, "r²SCAN prefactor, cm²/s": 0.02, "r²SCAN activation volume, in atoms' volumes": 0.57, "log10 of D, in cm²/s": {"100 °C": {"r²SCAN": -43.9, "PBEsol": -44.8, "RPBE": -39.7, "spread": 5.1}, "300 °C": {"r²SCAN": -29.1, "PBEsol": -29.7, "RPBE": -26.4, "spread": 3.3}, "400 °C": {"r²SCAN": -25.1, "PBEsol": -25.6, "RPBE": -22.8, "spread": 2.8}}}, "whole formula units": {"set mainly, in r²SCAN at 300 °C, by the": "divacancy", "activation energy, eV": {"r²SCAN": 3.13, "PBEsol": 3.19, "RPBE": 2.82, "spread": "0.37 eV, or 12% of their mean size"}, "r²SCAN prefactor, cm²/s": 0.07, "r²SCAN activation volume, in atoms' volumes": 0.56, "log10 of D, in cm²/s": {"100 °C": {"r²SCAN": -43.5, "PBEsol": -44.3, "RPBE": -39.2, "spread": 5.1}, "300 °C": {"r²SCAN": -28.7, "PBEsol": -29.3, "RPBE": -26.0, "spread": 3.3}, "400 °C": {"r²SCAN": -24.6, "PBEsol": -25.1, "RPBE": -22.3, "spread": 2.8}}}}}, "0.2 at.% more Si": {"in the basal plane": {"each carrier's activation energy at its limiting saddle, eV": {"Pt vacancy": {"r²SCAN": 1.52, "PBEsol": 1.68, "RPBE": 1.32}, "Si vacancy": {"r²SCAN": 6.04, "PBEsol": 6.21, "RPBE": 5.41}, "Pt antisite with a vacancy": {"r²SCAN": 11.19, "PBEsol": 11.24, "RPBE": 10.06}, "Si antisite with a vacancy": {"r²SCAN": 0.74, "PBEsol": 0.86, "RPBE": 0.63}, "divacancy": {"r²SCAN": 4.25, "PBEsol": 4.43, "RPBE": 3.84}, "Pt interstitial": {"r²SCAN": 4.79, "PBEsol": 4.45, "RPBE": 4.2}, "Si interstitial": {"r²SCAN": 2.46, "PBEsol": 2.16, "RPBE": 2.17}}, "Pt": {"set mainly, in r²SCAN at 300 °C, by the": "Si antisite with a vacancy", "activation energy, eV": {"r²SCAN": 0.74, "PBEsol": 0.87, "RPBE": 0.63, "spread": "0.24 eV, or 32% of their mean size"}, "r²SCAN prefactor, cm²/s": 1e-06, "r²SCAN activation volume, in atoms' volumes": 0.43, "log10 of D, in cm²/s": {"100 °C": {"r²SCAN": -15.9, "PBEsol": -18.1, "RPBE": -14.5, "spread": 3.6}, "300 °C": {"r²SCAN": -12.3, "PBEsol": -14.0, "RPBE": -11.4, "spread": 2.6}, "400 °C": {"r²SCAN": -11.4, "PBEsol": -12.9, "RPBE": -10.6, "spread": 2.3}}}, "Si": {"set mainly, in r²SCAN at 300 °C, by the": "Si antisite with a vacancy", "activation energy, eV": {"r²SCAN": 0.74, "PBEsol": 0.87, "RPBE": 0.63, "spread": "0.24 eV, or 32% of their mean size"}, "r²SCAN prefactor, cm²/s": 7e-07, "r²SCAN activation volume, in atoms' volumes": 0.43, "log10 of D, in cm²/s": {"100 °C": {"r²SCAN": -16.2, "PBEsol": -18.4, "RPBE": -14.8, "spread": 3.6}, "300 °C": {"r²SCAN": -12.6, "PBEsol": -14.3, "RPBE": -11.7, "spread": 2.6}, "400 °C": {"r²SCAN": -11.7, "PBEsol": -13.2, "RPBE": -11.0, "spread": 2.2}}}, "whole formula units": {"set mainly, in r²SCAN at 300 °C, by the": "Pt vacancy", "activation energy, eV": {"r²SCAN": 1.52, "PBEsol": 1.68, "RPBE": 1.32, "spread": "0.36 eV, or 24% of their mean size"}, "r²SCAN prefactor, cm²/s": 0.0004, "r²SCAN activation volume, in atoms' volumes": 0.68, "log10 of D, in cm²/s": {"100 °C": {"r²SCAN": -24.0, "PBEsol": -26.2, "RPBE": -21.3, "spread": 4.9}, "300 °C": {"r²SCAN": -16.8, "PBEsol": -18.3, "RPBE": -15.1, "spread": 3.2}, "400 °C": {"r²SCAN": -14.8, "PBEsol": -16.1, "RPBE": -13.3, "spread": 2.8}}}}, "along c": {"each carrier's activation energy at its limiting saddle, eV": {"Pt vacancy": {"r²SCAN": 2.07, "PBEsol": 2.22, "RPBE": 1.79}, "Si vacancy": {"r²SCAN": 6.93, "PBEsol": 7.04, "RPBE": 6.21}, "Pt antisite with a vacancy": {"r²SCAN": 11.42, "PBEsol": 11.54, "RPBE": 10.26}, "Si antisite with a vacancy": {"r²SCAN": 1.1, "PBEsol": 1.18, "RPBE": 0.96}, "divacancy": {"r²SCAN": 4.62, "PBEsol": 4.76, "RPBE": 4.17}, "Pt interstitial": {"r²SCAN": 4.79, "PBEsol": 4.45, "RPBE": 4.2}, "Si interstitial": {"r²SCAN": 2.79, "PBEsol": 2.46, "RPBE": 2.45}}, "Pt": {"set mainly, in r²SCAN at 300 °C, by the": "Si antisite with a vacancy", "activation energy, eV": {"r²SCAN": 1.09, "PBEsol": 1.17, "RPBE": 0.95, "spread": "0.22 eV, or 21% of their mean size"}, "r²SCAN prefactor, cm²/s": 1e-05, "r²SCAN activation volume, in atoms' volumes": 0.4, "log10 of D, in cm²/s": {"100 °C": {"r²SCAN": -19.7, "PBEsol": -21.3, "RPBE": -17.9, "spread": 3.4}, "300 °C": {"r²SCAN": -14.5, "PBEsol": -15.8, "RPBE": -13.3, "spread": 2.5}, "400 °C": {"r²SCAN": -13.1, "PBEsol": -14.3, "RPBE": -12.1, "spread": 2.2}}}, "Si": {"set mainly, in r²SCAN at 300 °C, by the": "Si antisite with a vacancy", "activation energy, eV": {"r²SCAN": 1.09, "PBEsol": 1.17, "RPBE": 0.95, "spread": "0.22 eV, or 21% of their mean size"}, "r²SCAN prefactor, cm²/s": 6e-06, "r²SCAN activation volume, in atoms' volumes": 0.4, "log10 of D, in cm²/s": {"100 °C": {"r²SCAN": -20.0, "PBEsol": -21.6, "RPBE": -18.2, "spread": 3.4}, "300 °C": {"r²SCAN": -14.8, "PBEsol": -16.1, "RPBE": -13.6, "spread": 2.5}, "400 °C": {"r²SCAN": -13.4, "PBEsol": -14.6, "RPBE": -12.4, "spread": 2.2}}}, "whole formula units": {"set mainly, in r²SCAN at 300 °C, by the": "Pt vacancy", "activation energy, eV": {"r²SCAN": 2.07, "PBEsol": 2.3, "RPBE": 1.79, "spread": "0.51 eV, or 25% of their mean size"}, "r²SCAN prefactor, cm²/s": 0.002, "r²SCAN activation volume, in atoms' volumes": 0.76, "log10 of D, in cm²/s": {"100 °C": {"r²SCAN": -30.7, "PBEsol": -32.7, "RPBE": -26.9, "spread": 5.8}, "300 °C": {"r²SCAN": -20.9, "PBEsol": -22.1, "RPBE": -18.4, "spread": 3.7}, "400 °C": {"r²SCAN": -18.1, "PBEsol": -19.1, "RPBE": -16.1, "spread": 3.0}}}}}}, "for reference, copper, calculated alike": {"set mainly, in r²SCAN at 300 °C, by the": "Cu vacancy", "activation energy, eV": {"r²SCAN": 1.96, "PBEsol": 2.07, "RPBE": 1.68, "spread": "0.39 eV, or 20% of their mean size"}, "r²SCAN prefactor, cm²/s": 0.05, "r²SCAN activation volume, in atoms' volumes": 0.83, "log10 of D, in cm²/s": {"100 °C": {"r²SCAN": -27.8, "PBEsol": -29.3, "RPBE": -24.1, "spread": 5.2}, "300 °C": {"r²SCAN": -18.6, "PBEsol": -19.5, "RPBE": -16.1, "spread": 3.4}, "400 °C": {"r²SCAN": -16.0, "PBEsol": -16.8, "RPBE": -13.9, "spread": 2.9}}}, "doubts": ["Some of these results are doubtful; see the notes after them."], "notes_on_the_results": {"doubts": ["For the Si vacancy: The potential's search left paths untried or unsettled that might be lower along c.", "For the Pt antisite with a vacancy: The potential's search left paths untried or unsettled that might be lower.", "For the Si antisite with a vacancy: The potential's search left paths untried or unsettled that might be lower.", "For the divacancy: The potential's search left paths untried or unsettled that might be lower."]}}